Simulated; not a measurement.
{"series": "On LiF(100), one Li atom takes 2 of a neutral base", "what_changes": "the ligand", "about": "These values are gathered from the members' own records, and the series may have further members that aren't given here. A pair of members is compared in the methods that have both. The methods disagree on it if two put it in opposite orders, each by more than any stated margin, and it's otherwise too close to tell if one is within that margin. Signs are counted likewise. A percentage is null where the mean size is within the margin. Agreement between methods doesn't show that they're right.", "quantities": [{"quantity": "the energy of the whole removal from this site, in eV", "methods_and_checks": ["A model of a step in thermal atomic layer etching. Materials and reagents are varied systematically, so this pair needn't be a known or workable etch. Each value is the energy of its equation's right side less the left, so a large positive one is a very unfavourable step. What isn't in square brackets is a gas. Each gas is the one written molecule, though some would condense or form dimers, as those of Al and Ga do strongly. Plane-wave PAW DFT, with no zero-point terms. Learned potentials proposed the structures, r²SCAN+rVV10 converged them, and any other method is a single point on those. RPBE has no dispersion term, so can put a state that dispersion binds, as it does a large adsorbed molecule, far too high. This sort of step hasn't been checked against measurements on surfaces. With two or more ligands on the atom, one search alone can miss a far lower form. "], "members": [{"member": "CH₃CN", "note": "[surface] + 2 CH₃CN → [vacancy] + LiF(CH₃CN)₂.", "r²SCAN+rVV10": 2.66, "HSE06-D3(BJ)": 2.72, "rev-vdW-DF2": 2.37, "RPBE": 2.01, "ωB97M-V": 2.61}, {"member": "CO", "note": "[surface] + 2 CO → [vacancy] + LiF(CO)₂.", "r²SCAN+rVV10": 3.42, "HSE06-D3(BJ)": 3.56, "rev-vdW-DF2": 3.09, "RPBE": 2.69, "ωB97M-V": 3.53}, {"member": "NH₃", "note": "[surface] + 2 NH₃ → [vacancy] + LiF(NH₃)₂.", "r²SCAN+rVV10": 2.52, "HSE06-D3(BJ)": 2.57, "rev-vdW-DF2": 2.24, "RPBE": 1.88, "ωB97M-V": 2.46}, {"member": "NMe₃", "note": "[surface] + 2 NMe₃ → [vacancy] + LiF(NMe₃)₂.", "r²SCAN+rVV10": 2.5, "HSE06-D3(BJ)": 2.55, "rev-vdW-DF2": 2.25, "RPBE": 2.06, "ωB97M-V": 2.42}, {"member": "N₂H₄", "note": "[surface] + 2 N₂H₄ → [vacancy] + LiF(N₂H₄)₂.", "r²SCAN+rVV10": 2.18, "HSE06-D3(BJ)": 2.29, "rev-vdW-DF2": 1.94, "RPBE": 1.73, "ωB97M-V": 2.17}, {"member": "PEt₃", "note": "[surface] + 2 PEt₃ → [vacancy] + LiF(PEt₃)₂.", "r²SCAN+rVV10": 2.69, "HSE06-D3(BJ)": 2.67, "rev-vdW-DF2": 2.45, "RPBE": 2.3, "ωB97M-V": 2.66}, {"member": "PMe₃", "note": "[surface] + 2 PMe₃ → [vacancy] + LiF(PMe₃)₂.", "r²SCAN+rVV10": 2.75, "HSE06-D3(BJ)": 2.79, "rev-vdW-DF2": 2.53, "RPBE": 2.25, "ωB97M-V": 2.75}, {"member": "THF", "note": "[surface] + 2 THF → [vacancy] + LiF(THF)₂.", "r²SCAN+rVV10": 2.51, "HSE06-D3(BJ)": 2.6, "rev-vdW-DF2": 2.26, "RPBE": 2.15, "ωB97M-V": 2.43}, {"member": "py", "note": "[surface] + 2 pyridine → [vacancy] + LiF(py)₂.", "r²SCAN+rVV10": 2.41, "HSE06-D3(BJ)": 2.43, "rev-vdW-DF2": 2.11, "RPBE": 1.81, "ωB97M-V": 2.33}], "agreement": {"margin": 0.03, "all methods but RPBE": {"on_each_member's_sign": {"agree": 9, "disagree": 0}, "on_each_pair's_order": {"agree": 32, "disagree": 1, "too_close_to_tell": 3}}, "all methods": {"on_each_member's_sign": {"agree": 9, "disagree": 0}, "on_each_pair's_order": {"agree": 29, "disagree": 5, "too_close_to_tell": 2}}, "HSE06-D3(BJ) against r²SCAN+rVV10": {"on_each_member's_sign": {"agree": 9, "disagree": 0}, "on_each_pair's_order": {"agree": 32, "disagree": 0, "too_close_to_tell": 4}, "mean_difference": 0.06, "mean_absolute_difference_as_percent_of_the_mean_size": 2.5, "mean_absolute_difference_in_changes_between_members_as_percent_of_their_mean_size": 15.7}, "rev-vdW-DF2 against r²SCAN+rVV10": {"on_each_member's_sign": {"agree": 9, "disagree": 0}, "on_each_pair's_order": {"agree": 32, "disagree": 0, "too_close_to_tell": 4}, "mean_difference": -0.267, "mean_absolute_difference_as_percent_of_the_mean_size": 10.2, "mean_absolute_difference_in_changes_between_members_as_percent_of_their_mean_size": 11.5}, "ωB97M-V against r²SCAN+rVV10": {"on_each_member's_sign": {"agree": 9, "disagree": 0}, "on_each_pair's_order": {"agree": 32, "disagree": 0, "too_close_to_tell": 4}, "mean_difference": -0.0311, "mean_absolute_difference_as_percent_of_the_mean_size": 2.1, "mean_absolute_difference_in_changes_between_members_as_percent_of_their_mean_size": 18.0}, "RPBE against r²SCAN+rVV10": {"on_each_member's_sign": {"agree": 9, "disagree": 0}, "on_each_pair's_order": {"agree": 29, "disagree": 3, "too_close_to_tell": 4}, "mean_difference": -0.529, "mean_absolute_difference_as_percent_of_the_mean_size": 20.1, "mean_absolute_difference_in_changes_between_members_as_percent_of_their_mean_size": 43.2}}}, {"quantity": "the energy of the whole removal from the bulk crystal, in eV", "methods_and_checks": ["A model of a step in thermal atomic layer etching. Materials and reagents are varied systematically, so this pair needn't be a known or workable etch. Each value is the energy of its equation's right side less the left, so a large positive one is a very unfavourable step. What isn't in square brackets is a gas. Each gas is the one written molecule, though some would condense or form dimers, as those of Al and Ga do strongly. Plane-wave PAW DFT, with no zero-point terms. Learned potentials proposed the structures, r²SCAN+rVV10 converged them, and any other method is a single point on those. RPBE has no dispersion term, so can put a state that dispersion binds, as it does a large adsorbed molecule, far too high. This sort of step hasn't been checked against measurements on surfaces. With two or more ligands on the atom, one search alone can miss a far lower form. "], "members": [{"member": "CH₃CN", "note": "[Li's share of the crystal] + 2 CH₃CN → LiF(CH₃CN)₂.", "r²SCAN+rVV10": 1.5, "HSE06-D3(BJ)": 1.62, "rev-vdW-DF2": 1.31, "RPBE": 1.1, "ωB97M-V": 1.47}, {"member": "CO", "note": "[Li's share of the crystal] + 2 CO → LiF(CO)₂.", "r²SCAN+rVV10": 2.26, "HSE06-D3(BJ)": 2.46, "rev-vdW-DF2": 2.03, "RPBE": 1.78, "ωB97M-V": 2.39}, {"member": "NH₃", "note": "[Li's share of the crystal] + 2 NH₃ → LiF(NH₃)₂.", "r²SCAN+rVV10": 1.36, "HSE06-D3(BJ)": 1.47, "rev-vdW-DF2": 1.18, "RPBE": 0.96, "ωB97M-V": 1.33}, {"member": "NMe₃", "note": "[Li's share of the crystal] + 2 NMe₃ → LiF(NMe₃)₂.", "r²SCAN+rVV10": 1.34, "HSE06-D3(BJ)": 1.44, "rev-vdW-DF2": 1.19, "RPBE": 1.14, "ωB97M-V": 1.28}, {"member": "N₂H₄", "note": "[Li's share of the crystal] + 2 N₂H₄ → LiF(N₂H₄)₂.", "r²SCAN+rVV10": 1.02, "HSE06-D3(BJ)": 1.19, "rev-vdW-DF2": 0.88, "RPBE": 0.82, "ωB97M-V": 1.03}, {"member": "PEt₃", "note": "[Li's share of the crystal] + 2 PEt₃ → LiF(PEt₃)₂.", "r²SCAN+rVV10": 1.53, "HSE06-D3(BJ)": 1.57, "rev-vdW-DF2": 1.39, "RPBE": 1.39, "ωB97M-V": 1.52}, {"member": "PMe₃", "note": "[Li's share of the crystal] + 2 PMe₃ → LiF(PMe₃)₂.", "r²SCAN+rVV10": 1.59, "HSE06-D3(BJ)": 1.69, "rev-vdW-DF2": 1.47, "RPBE": 1.33, "ωB97M-V": 1.61}, {"member": "THF", "note": "[Li's share of the crystal] + 2 THF → LiF(THF)₂.", "r²SCAN+rVV10": 1.35, "HSE06-D3(BJ)": 1.49, "rev-vdW-DF2": 1.2, "RPBE": 1.23, "ωB97M-V": 1.29}, {"member": "py", "note": "[Li's share of the crystal] + 2 pyridine → LiF(py)₂.", "r²SCAN+rVV10": 1.25, "HSE06-D3(BJ)": 1.33, "rev-vdW-DF2": 1.05, "RPBE": 0.9, "ωB97M-V": 1.19}], "agreement": {"margin": 0.03, "all methods but RPBE": {"on_each_member's_sign": {"agree": 9, "disagree": 0}, "on_each_pair's_order": {"agree": 32, "disagree": 1, "too_close_to_tell": 3}}, "all methods": {"on_each_member's_sign": {"agree": 9, "disagree": 0}, "on_each_pair's_order": {"agree": 29, "disagree": 6, "too_close_to_tell": 1}}, "HSE06-D3(BJ) against r²SCAN+rVV10": {"on_each_member's_sign": {"agree": 9, "disagree": 0}, "on_each_pair's_order": {"agree": 32, "disagree": 0, "too_close_to_tell": 4}, "mean_difference": 0.118, "mean_absolute_difference_as_percent_of_the_mean_size": 8.0, "mean_absolute_difference_in_changes_between_members_as_percent_of_their_mean_size": 15.5}, "rev-vdW-DF2 against r²SCAN+rVV10": {"on_each_member's_sign": {"agree": 9, "disagree": 0}, "on_each_pair's_order": {"agree": 32, "disagree": 0, "too_close_to_tell": 4}, "mean_difference": -0.167, "mean_absolute_difference_as_percent_of_the_mean_size": 11.4, "mean_absolute_difference_in_changes_between_members_as_percent_of_their_mean_size": 11.5}, "ωB97M-V against r²SCAN+rVV10": {"on_each_member's_sign": {"agree": 9, "disagree": 0}, "on_each_pair's_order": {"agree": 32, "disagree": 0, "too_close_to_tell": 4}, "mean_difference": -0.01, "mean_absolute_difference_as_percent_of_the_mean_size": 3.1, "mean_absolute_difference_in_changes_between_members_as_percent_of_their_mean_size": 17.8}, "RPBE against r²SCAN+rVV10": {"on_each_member's_sign": {"agree": 9, "disagree": 0}, "on_each_pair's_order": {"agree": 29, "disagree": 3, "too_close_to_tell": 4}, "mean_difference": -0.283, "mean_absolute_difference_as_percent_of_the_mean_size": 19.3, "mean_absolute_difference_in_changes_between_members_as_percent_of_their_mean_size": 42.5}}}]}